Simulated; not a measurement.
{"formula": "Fr2K2OI2", "space_group": "I4/mmm", "property": "band gap", "method": {"name": "HSE06, without phonons or spin–orbit coupling, but for the values that name the coupling", "program": "dft", "known_error": "In our tests on 150 semiconductors to which it gave 1 to 4 eV, HSE06 missed the measured gap by 0.3 eV on average, and was up to about 1 eV too narrow in ionic ones."}, "notes": ["The change that spin–orbit coupling makes to the gap is from HSE06 made self-consistent with it.", "The remaining notes are on the crystal's structure and ground state.", "Nearly all the compounds of Fr from which the hull is built are copies of like elements' compounds, so a missing competing phase is likelier than usual."], "structure": {"cell": {"a": 5.486, "c": 18.712}, "sites": [["Fr", "4e", 0, 0, 0.1506], ["K", "4c", 0, 0.5, 0], ["O", "2a", 0, 0, 0], ["I", "4e", 0, 0, 0.3723]], "relaxed_in": "r²SCAN+rVV10", "starting_structure": "a guess, made by putting other elements into another crystal's structure, with its cell estimated from like compounds, by learned potentials and a fit to DFT's volumes"}, "values": {"band_gap_eV": 2.36, "gap_type": "direct", "valence_top_at": "Γ", "conduction_bottom_at": "Γ", "least_direct_gap_eV": 2.36, "band_gap_with_spin_orbit_eV": 2.34, "least_direct_gap_with_spin_orbit_eV": 2.34}, "ground_state": {"method": "r²SCAN+rVV10", "program": "dft", "energy_above_hull_meV_per_atom": 10, "band_gap_eV": 1.56, "band_gap_with_spin_orbit_eV": 1.54, "magnetic_order": "none"}, "run_times": {"this_property": ["HSE06 single point with band energies (7 atoms, 75 k-points, bands at 4 k-points): 32 s on 32 vCPUs (Intel Xeon).", "HSE06 single point (7 atoms, 3×3×3 k-mesh): 10 s on 16 vCPUs (Intel Xeon).", "HSE06+SOC single point (7 atoms, 3×3×3 k-mesh): 2.0 min on 32 vCPUs (Intel Xeon).", "Together these used 85 vCPU-minutes."]}}